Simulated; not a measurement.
{"formula": "Cs2InI5", "space_group": "I4mm", "property": "band gap", "method": {"name": "HSE06, without phonons or spin–orbit coupling, but for the values that name the coupling", "program": "dft", "known_error": "In our tests on 31 oxides and halides of Zn, Cd, Ga, In, Ge, Sn or Sb, HSE06's gap was nearly always narrower than the measured one, by 0.55 eV on average."}, "notes": ["HSE06's band edges were sought on its k-mesh, at points where the ground state's bands lie at or near their edges, and where its own levels pointed to a narrower gap. So a place that symmetry doesn't fix is usually taken from those bands, and is only rough.", "The change that spin–orbit coupling makes to the gap is from HSE06 made self-consistent with it.", "Coordinates of k are in the reciprocal axes of the conventional cell."], "values": {"band_gap_eV": 2.35, "gap_type": "indirect", "valence_top_at": "near k = (0.29, 0, 0)", "conduction_bottom_at": "Γ", "least_direct_gap_eV": 2.49, "least_direct_gap_at": "Γ", "band_gap_with_spin_orbit_eV": 2.14, "least_direct_gap_with_spin_orbit_eV": 2.18}, "structure": {"cell": {"a": 8.573, "c": 10.824}, "sites": [["Cs", "4b", 0, 0.5, 0], ["In", "2a", 0, 0, 0.203], ["I", "2a", 0, 0, 0.95], ["I", "8c", 0.2328, 0.2328, 0.2542]], "relaxed_in": "r²SCAN+rVV10", "starting_structure": "a guess, made by putting other elements into a known structure and scaling its cell"}, "ground_state": {"method": "r²SCAN+rVV10", "program": "dft", "energy_above_hull_meV_per_atom": 33, "band_gap_eV": 1.86, "band_gap_with_spin_orbit_eV": 1.66, "magnetic_order": "none"}, "notes_on_the_results": {"notes": ["At their nearest, the two edges' k-points lie 0.22 Å⁻¹ apart."]}, "run_times": {"this_property": ["HSE06 single point with band energies, 2 runs (8 atoms): 14 s (3×3×3 k-mesh, bands at 5 k-points) and 28 s (2×2×2 k-mesh, bands at 2 k-points) on 16 vCPUs.", "HSE06+SOC single point with band energies (8 atoms, 2×2×2 k-mesh, bands at 2 k-points): 2.1 min on 16 vCPUs (Intel Xeon).", "Together these used 45 vCPU-minutes."]}}